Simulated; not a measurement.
{"reaction": "SiCl(CH2CH3)(CH3)2 + Zn(C2H5)2 → SiCl(CH2CH3)2(CH3) + Zn(C2H5)(CH3)", "what": "Exchange of ligands in the gas: CH3 on Si changes places with C2H5 on the Zn of Zn(C2H5)2.", "about": "One reaction of two uncharged molecules in the gas. The first is a precursor for atomic layer or chemical vapour deposition, a fragment of one or the product of its earlier exchanges, and the other a co-reactant, etchant, by-product or radical that it may meet. Such reactions run where doses overlap, and are only analogues of those on a surface. The reaction was listed by rule, so the same pair may react faster in another way, and its molecules may never have been made. Each is taken as a monomer, though some, such as BH3 and many of Al's, dimerise. Formulas show which atoms are joined, and no multiple bonds.", "method": {"program": "PySCF 2.15.1, in Gaussian basis sets with density fitting. Elements beyond Kr have scalar-relativistic core potentials, and lighter ones no relativity.", "search": "The learned potential OrbMol-v2 searched each molecule's shapes, conformers and spins. It sought the path from random guesses with the bonds half made, and by drawing the free molecules together, and followed each saddle down on both sides. Isomers of one complex are taken to interconvert freely.", "structures": "The lowest few forms of each molecule and the lowest path's saddles were relaxed in ωB97X-D3(BJ), in def2-TZVP with def2-SVP on C and H. So were that path's intermediates, and the reactants' complex and the deepest one where the potential binds them by over 34 kJ/mol, in one whole spin. That functional also gave the harmonic vibrations (by finite differences), the dipoles, the Mayer bond orders and the Hirshfeld charges, whose free atoms are spherical, spin-restricted Hartree–Fock ones.", "energies": "Single points on those structures in def2-TZVPD, with no counterpoise correction. ωB97M-V is the main method, and each molecule has the spin that is lowest in it. Open shells are unrestricted, and so is a singlet saddle, pair's complex or molecule with a partly filled d shell, where ωB97X-D3(BJ) finds that lower. Those states were tested for stability only in that functional, from which the others start. The d⁰ molecules of Cr, Ru and Os were tested too, unless a doubt says otherwise, but are taken as open shells only where all four functionals prefer that by 8 kJ/mol or more, since exact exchange favours it. Other singlet molecules are restricted and untested. r²SCAN has no exact exchange, and usually puts barriers too low. Spin–orbit coupling is left out, but for the levels of free O, OH and halogen atoms, which are from separate first-order PBE0 runs in our DFT code.", "CCSD(T)": "On restricted Hartree–Fock orbitals with a frozen core, in def2-TZVPP, plus MP2's change on going to def2-QZVPP. It isn't extrapolated to a complete basis. Transition metals' outer s and p shells, and the d shells of Ga to Br and In to I, are correlated in these valence bases with no counterpoise correction, which overbinds their saddles and complexes (by up to 26 kJ/mol, or 39%, in a few tests in MP2).", "thermal_terms": "Ideal gases at 1 bar, of rigid rotors with unscaled harmonic vibrations, each in one conformer. The entropy of modes under about 100 cm⁻¹ is damped by Grimme's formula. All the methods share these terms."}, "known_errors": ["Against measurements on small molecules, ωB97M-V missed three of our five marks. Its reaction enthalpies are off by 7 kJ/mol on average (8%) in 27 cases with no transition metal, which passed, and by 20 (24%) in 14 with one, which missed. Its 16 rates of abstraction are off threefold on average, which passed. Its 12 other rates are off twentyfold, and their changes between like cases by 106%, which missed. The worst are its only two of transition metals: Ti(NMe2)4 with NH3 is ten million times too slow, for no known reason, and Fe(CO)4 with H2, which changes spin, 20,000 times too fast. Its 20 activation energies are off by 7 kJ/mol (42%), which missed. In that order CCSD(T), which lacks that Ti case, is off by 6%, 16%, elevenfold, eightfold and 21%. Four more cases have no calculated rate. Nearly all the rates are of silanes and germanes, and none is of Mo, W, Ru, Rh or Ir, nor of an exchange between centres, a silylation, an addition to an oxo or a transfer of O.", "In 47 random cases with a rate, most of them small, a separate search from other random starts gave one over ten times higher in 1 (2%), by 300,000 times, and over ten times lower in 2.", "DFT refines only the potential's lowest saddle for a stage, unless that fails. "], "molecules": {"SiCl(CH2CH3)(CH3)2": {"spin": "singlet", "reacting_bonds": ["Si–C 1.86 Å, order 1.15"], "charges_e": ["Si +0.39"], "dipole_D": 2.28, "symmetry_number": 1}, "Zn(C2H5)2": {"spin": "singlet", "reacting_bonds": ["Zn–C 1.96 Å, order 0.97"], "charges_e": ["Zn +0.48"], "dipole_D": 0.13, "symmetry_number": 2}, "SiCl(CH2CH3)2(CH3)": {"spin": "singlet", "reacting_bonds": ["Si–C 1.87 Å, order 1.10"], "charges_e": ["Si +0.38"], "dipole_D": 2.25, "symmetry_number": 1}, "Zn(C2H5)(CH3)": {"spin": "singlet", "reacting_bonds": ["Zn–C 1.94 Å, order 1.01"], "charges_e": ["Zn +0.48"], "dipole_D": 0.09, "symmetry_number": 1}}, "reaction_enthalpy_at_298_K_kJ_mol": {"ωB97M-V": -11.2, "PW6B95-D3(BJ)": -10.0, "PBE0-D3(BJ)": -10.1, "r²SCAN-D4": -9.0, "CCSD(T)": -8.9, "range": "2.3 kJ/mol, 23% of their mean size", "signs": "agree"}, "of_which_zero_point_kJ_mol": -0.4, "reaction_entropy_at_298_K_J_mol_K": -0.2, "ωB97M-V_reaction_free_energy_at_1_bar_kJ_mol": {"100 °C": -11.0, "200 °C": -10.7, "300 °C": -10.4, "400 °C": -10.0}, "paths": [{"whole_spin": "singlet", "tries": 208, "path": "The lowest found, which DFT didn't confirm whole, so it has no rate. A lower one may exist.", "stages": [{"no_saddle_in_DFT": "The potential has one between the reactants' complex and the products' complex. DFT converged one from it, but its descents didn't reach those minima.", "electronic_energy_of_the_potentials_saddle_over_the_free_reactants_kJ_mol": {"ωB97M-V": 163.8, "PW6B95-D3(BJ)": 153.0, "PBE0-D3(BJ)": 158.5, "r²SCAN-D4": 159.1, "range": "10.8 kJ/mol, 7% of their mean size", "signs": "agree"}}]}], "run_times": ["search over shapes, conformers and spins, with the learned potential OrbMol-v2, 4 runs (12 to 20 atoms): 16 to 44 s each on 4 vCPUs (AMD EPYC, Intel Xeon).", "ωB97X-D3(BJ) relaxations and vibrations, and single points in four functionals, in PySCF, 3 runs (15 to 20 atoms): 303 to 1,136 s each on 8 vCPUs (AMD EPYC, Intel Xeon).", "ωB97X-D3(BJ) relaxations and vibrations, and single points in four functionals, in PySCF (12 atoms): 303 s on 4 vCPUs (Intel Xeon).", "search for a reaction's path, with the learned potential OrbMol-v2, 2 runs (32 atoms): 1,544 to 1,913 s each on 16 vCPUs (AMD EPYC).", "ωB97X-D3(BJ) saddle search and vibrations, and single points in four functionals, in PySCF (32 atoms): 23,308 s on 16 vCPUs (AMD EPYC).", "CCSD(T) in a triple-zeta basis, and MP2 in that and a quadruple-zeta one, in PySCF, 2 runs (15 to 17 atoms): 1,024 to 1,568 s each on 16 vCPUs (AMD EPYC).", "CCSD(T) in a triple-zeta basis, and MP2 in that and a quadruple-zeta one, in PySCF (20 atoms): 5,575 s on 32 vCPUs (Intel Xeon).", "CCSD(T) in a triple-zeta basis, and MP2 in that and a quadruple-zeta one, in PySCF (12 atoms): 575 s on 8 vCPUs (AMD EPYC)."]}